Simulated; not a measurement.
{"formula": "RbLi4NbO5", "space_group": "P-1", "property": "Bader charges", "method": {"name": "r²SCAN, with Bader's analysis of the density", "program": "our DFT code", "known_error": "In our tests on over 100 crystals, our DFT code's and VASP's mean charges of an element differed by 0.01 e in the median, and by about 0.3 e at most, in perchlorates, where our DFT code's match a calculation with all the electrons."}, "notes": ["Sites are numbered by element in the order of the structure's list, and are given only where an element's atoms differ by 0.05 e or more.", "A Bader charge is not an oxidation state: in a salt it's usually smaller, and in an alloy it also counts how the atoms share the space.", "Our own script averages the atoms' charges, and gives any maximum of the density on a bond between two like atoms of a non-metal or metalloid to those atoms.", "The remaining notes are on the crystal's structure and ground state.", "In a wide-gap oxide of Ti, V, Nb, Ta, Mo or W, the gap in r²SCAN is typically 0 to 15% below the measured edge of absorption, by our tests."], "values": {"mean_charges_e": {"Rb": 0.83, "Li": 0.88, "Nb": 2.78, "O": -1.43}, "charges_of_unlike_sites_e": {"O1": -1.49, "O2": -1.41, "O3": -1.4, "O4": -1.32, "O5": -1.52}, "mean_basin_volumes_Å3": {"Rb": 22.6, "Li": 2.9, "Nb": 9.4, "O": 15.7}}, "structure": {"cell": {"a": 5.822, "b": 5.905, "c": 8.354, "alpha": 80.35, "beta": 79.28, "gamma": 60.44}, "sites": [["Rb", "2i", 0.1473, 0.25, 0.4033], ["Li", "2i", 0.2053, 0.3879, 0.92], ["Li", "2i", 0.3042, 0.6041, 0.0964], ["Li", "2i", 0.3434, 0.9929, 0.1187], ["Li", "2i", 0.4542, 0.6579, 0.38], ["Nb", "2i", 0.2017, 0.9445, 0.8009], ["O", "2i", 0.0174, 0.7638, 0.9615], ["O", "2i", 0.1432, 0.8227, 0.2727], ["O", "2i", 0.3332, 0.1916, 0.732], ["O", "2i", 0.3564, 0.7247, 0.6316], ["O", "2i", 0.5002, 0.2417, 0.0537]], "relaxed_in": "r²SCAN", "starting_structure": "a guess, made by putting other elements into another crystal's structure, and relaxing or resizing it with learned potentials"}, "ground_state": {"method": "r²SCAN", "program": "our DFT code", "energy_above_hull_meV_per_atom": 0, "magnetic_order": "none"}, "run_times": {"this_property": ["Our DFT code, r²SCAN single point with Bader charges (22 atoms, 168 k-points): 16 s on 16 vCPUs (Intel Xeon)."]}}